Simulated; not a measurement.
{"property": "nucleation of a metal on a surface: a small cluster, flat against heaped", "metal": "Pt", "atoms": 2, "substrate": "bare RuAl(110)", "series": ["Pt clusters on bare RuAl(110), by the number of atoms", "Clusters of 2 atoms on bare RuAl(110), by the metal", "Clusters of 2 Pt atoms, by the substrate"], "slab": "The slab was cut from the bulk crystal, with 4 atomic layers. The lowest 2 are held at the bulk's places. Its cell has 64 atoms. In r²SCAN+rVV10 this slab is slightly lower with weak magnetic moments, which may be an artefact of the functional.", "method": "Plane-wave PAW DFT, with a dipole correction, a 3×3 k-mesh and 0.15 eV of Gaussian smearing, from which the energies are extrapolated to none. PBEsol (cutoff 420 eV) chose the structures. r²SCAN+rVV10 (570 eV) and RPBE (420 eV) relaxed those again wherever they give a value, with no wider search. All are on r²SCAN+rVV10's lattice. In the DFT code each final energy had a search for lower electronic states with collinear spins, which doesn't try every magnetic order. There is no spin–orbit, zero-point or thermal term, and no vibrations were calculated. The free atom is in each method's lowest state, which needn't be the real atom's.", "search": "The learned potentials PET-MAD-S v1.6.0 and PET-OMat-S v1.0.0 (with D3) and a third one relaxed 350 random, grown and altered starts, and any that split or came within 4.3 Å of its periodic image was dropped. PBEsol at 420 eV on a 2×2 k-mesh shifted off Γ began to relax 10 of their low structures, and went on with 6, of which 3 had the full settings. A potential also chose some of the relaxations' steps, but every structure here ends on DFT's own forces (at most 0.06 eV/Å, or 0.08 in the other relaxed methods).", "definitions": "A cluster is heaped if an atom sits on top of others, or stands over 1.2 Å above one and clearly further from the slab, so an upright one counts. Any other is called flat, and can be tilted, puckered or even three-dimensional. Either may be a saddle. One under which a bond of the slab has parted counts apart, as reacted. Reactions, alloying and defects weren't searched for. But for their difference, the energies are of the lower of flat and heaped, and a positive binding is a gain.", "known_errors": "This method missed our own marks against measurements. In r²SCAN+rVV10, dimers' binding on metals had a median error of 47% (0.09 eV; always guessing the measured median gives 34%), too strong in 6 of 14, with the right sign in 10 of 11 changes over 0.1 eV. Lone atoms' binding, nearly all on metals, had a median error of 26% (0.53 eV; always guessing the measured median gives 15%), too strong in 21 of 26, with the right sign in 48 of 62 changes over 0.1 eV. Whether the flat cluster of six is the lower gave the observed wetting in 50 of 59 pairs, and wrongly said 'wets' in 9 and 'does not wet' in 0, while guessing that metals alone are wetted gets 50. No nitride, silica or passivated face was among these. A search of twice the effort from another seed, on 25 random pairs of this sort, ended over 0.1 eV lower for 8 of 129 structures and as much higher for 1 (by at most 1.2 eV, or 11% of that one's binding against free atoms). It found 6 forms that the first hadn't, and missed 3. With a denser mesh (and a metal one layer thicker) or a wider sheet, the binding per atom of 12 clusters of four against free atoms moved by at most 0.09 eV (2%). Heaped less flat moved by at most 0.11 eV (10% of its mean size), but for one case whose new search missed the lowest heap, by 2.0 eV.", "doubts": ["Some of these results are doubtful; see the notes after them."], "energies_eV": {"heaped less flat, for the whole cluster (positive if flat is lower)": {"PBEsol": 2.99, "r²SCAN+rVV10": 3.07, "RPBE": 2.45}, "binding per atom, against lone adatoms": {"PBEsol": 0.05, "r²SCAN+rVV10": -0.02, "RPBE": -0.01}, "binding of the last atom, against a lone adatom": {"PBEsol": 0.1, "r²SCAN+rVV10": -0.04, "RPBE": -0.02}, "energy per atom over the bulk metal": {"PBEsol": 0.29, "r²SCAN+rVV10": 0.29, "RPBE": -0.02}, "binding per atom, against free atoms": {"PBEsol": 6.12, "r²SCAN+rVV10": 5.82, "RPBE": 4.85}}, "agreement_on_the_sign": {"heaped less flat, for the whole cluster (positive if flat is lower)": "all 3 methods agree", "binding per atom, against lone adatoms": "too close to tell, as a value is within 0.04 eV of zero"}, "structures_in_PBEsol": {"surface_cell_ang": [[11.91, 0.0], [-5.95, 8.42]], "flat": {"shape": "a line", "raised_atoms": 0, "distances_between_neighbours_ang": [2.74], "each_atom's_nearest_in_the_slab_ang": ["Al 2.36, Al 2.43, Ru 2.61", "Ru 2.50, Ru 2.53, Al 2.54"], "heights_over_the_clean_slab's_highest_atom_but_H_ang": [1.74, 1.93], "largest_move_of_a_slab_atom_but_H_ang": 0.16, "bader_charge_e": -1.7, "atoms'_Hirshfeld_moments_muB": [0.0, 0.0], "moment_of_the_cell_muB": 0.0, "work_function_eV": 4.73, "binding_within_the_cluster_lifted_off_and_frozen_eV": 3.05, "binding_of_that_frozen_cluster_to_the_slab_eV": 9.2, "distance_to_its_periodic_image_ang": 7.6, "atoms_from_its_middle_ang": ["Pt 0.72 -1.16 -0.09", "Pt -0.72 1.16 0.09"], "nearest_slab_atoms_ang": ["Al -0.84 -1.31 -1.86", "Al 2.41 -1.31 -1.83", "Ru -2.29 0.83 -1.82", "Ru 0.89 0.78 -1.83", "Al -0.64 2.91 -1.75", "Ru 0.78 -3.34 -1.79"]}, "heaped": {"shape": "a line", "raised_atoms": 1, "distances_between_neighbours_ang": [2.32], "each_atom's_nearest_in_the_slab_ang": ["Ru 4.48", "Ru 2.45, Ru 2.45, Al 2.71, Al 2.72"], "heights_over_the_clean_slab's_highest_atom_but_H_ang": [4.15, 1.83], "largest_move_of_a_slab_atom_but_H_ang": 0.11, "bader_charge_e": -0.91, "atoms'_Hirshfeld_moments_muB": [0.0, 0.0], "moment_of_the_cell_muB": 0.0, "work_function_eV": 5.28, "binding_within_the_cluster_lifted_off_and_frozen_eV": 4.18, "binding_of_that_frozen_cluster_to_the_slab_eV": 5.07, "distance_to_its_periodic_image_ang": 10.3, "atoms_from_its_middle_ang": ["Pt 0.00 -0.01 1.16", "Pt 0.00 0.01 -1.16"], "nearest_slab_atoms_ang": ["Ru 1.58 0.01 -3.03", "Ru -1.58 0.01 -3.03", "Al 0.00 -2.09 -2.88", "Al 0.00 2.11 -2.88"]}}, "lone_adatom": {"binding_against_the_free_atom_eV": {"PBEsol": 6.08, "r²SCAN+rVV10": 5.84, "RPBE": 4.86}, "in_PBEsol": {"each_atom's_nearest_in_the_slab_ang": ["Al 2.39, Al 2.39, Ru 2.65, Ru 2.65"], "heights_over_the_clean_slab's_highest_atom_but_H_ang": [1.72], "largest_move_of_a_slab_atom_but_H_ang": 0.16, "bader_charge_e": -1.08, "atoms'_Hirshfeld_moments_muB": [0.0], "moment_of_the_cell_muB": 0.0, "work_function_eV": 4.68}}, "free_atom's_unpaired_electrons": {"PBEsol": 2.0, "r²SCAN+rVV10": 2.0, "RPBE": 2.0}, "bulk_metal_cohesive_energy_eV": {"PBEsol": 6.41, "r²SCAN+rVV10": 6.11, "RPBE": 4.83}, "clean_slab_in_PBEsol": {"work_function_eV": 4.78}, "notes_on_the_results": {"doubts": ["The program questioned the state or energy of the flat cluster in r²SCAN+rVV10 (unconfirmed_state), the heaped cluster in r²SCAN+rVV10 (unconfirmed_state), the free atom in PBEsol (fractionally_occupied_shell) and the clean slab in r²SCAN+rVV10 (lower_energy_magnetic_state).", "The clean slab is magnetic in r²SCAN+rVV10, which may be an artefact, and the energies there include whatever of that magnetism the metal quenches."]}, "run_times": ["relaxations with a learned potential, and not DFT, 5 runs (65 to 66 atoms): 1 to 13 s each on one shared H100.", "search for a cluster's structures on the learned potential PET-MAD-S v1.6.0, 2 runs (65 to 66 atoms): 116 to 328 s each on 8 vCPUs (AMD EPYC).", "search for a cluster's structures on the learned potential PET-OMat-S v1.0.0, 2 runs (65 to 66 atoms): 106 to 144 s each on 8 vCPUs (AMD EPYC, Intel Xeon).", "PBEsol points of a first look at a cluster, in the DFT code, 8 runs (65 to 66 atoms): 9 to 14 s each on one H100.", "PBEsol points of a first look at a cluster (first steps chosen on PET-MAD-S v1.6.0, corrected to them), in the DFT code, 3 runs (65 to 66 atoms): 17 to 26 s each on one H100.", "PBEsol points of a first look at a cluster (first steps chosen on PET-OMat-S v1.0.0, corrected to them), in the DFT code, 4 runs (65 to 66 atoms): 15 to 32 s each on one H100.", "PBEsol points that relax a cluster (first steps chosen on PET-MAD-S v1.6.0, corrected to them), in the DFT code (66 atoms): 20 s on one H100.", "PBEsol points that relax a cluster, with the search for lower states (first steps chosen on PET-MAD-S v1.6.0, corrected to them), in the DFT code, 2 runs (66 atoms): 31 to 35 s each on one H100.", "PBEsol points that relax a cluster, with the search for lower states, in the DFT code (66 atoms): 22 s on one H100.", "r²SCAN+rVV10 points that relax a cluster, with the search for lower states, in the DFT code (66 atoms): 62 s on one H100.", "RPBE points that relax a cluster, with the search for lower states, in the DFT code (66 atoms): 22 s on one H100.", "PBEsol single points of a cluster lifted off its slab, with the search for lower states, in the DFT code, 2 runs (2 atoms): 9 to 12 s each on one H100.", "r²SCAN+rVV10 points that relax a cluster, with the search for lower states (first steps chosen on PET-MAD-S v1.6.0, corrected to them), in the DFT code (66 atoms): 86 s on one H100.", "RPBE points that relax a cluster, with the search for lower states (first steps chosen on PET-MAD-S v1.6.0, corrected to them), in the DFT code (66 atoms): 42 s on one H100.", "r²SCAN+rVV10 relaxation of a clean slab (64 atoms): 774 s on 16 vCPUs (AMD EPYC).", "PBEsol relaxation of a clean slab, 2 runs (64 atoms): 38 to 125 s each on 16 vCPUs (AMD EPYC).", "test of whether clusters break a slab's bonds, on the learned potential PET-MAD-S v1.6.0 (68 atoms): 69 s on 4 vCPUs (AMD EPYC).", "test of whether clusters break a slab's bonds, on the learned potential PET-OMat-S v1.0.0 (68 atoms): 53 s on 4 vCPUs (AMD EPYC).", "drawing of a cluster's random starts, 14 runs (65 to 70 atoms): 2 to 4 s each on 4 vCPUs (AMD EPYC, Intel Xeon).", "PBEsol points that relax a cluster, with the search for lower states (first steps chosen on PET-OMat-S v1.0.0, corrected to them), in the DFT code (65 atoms): 29 s on one H100.", "r²SCAN+rVV10 points that relax a cluster, with the search for lower states (first steps chosen on PET-OMat-S v1.0.0, corrected to them), in the DFT code (65 atoms): 33 s on one H100.", "RPBE relaxation of a clean slab, 2 runs (64 atoms): 53 to 185 s each on 16 vCPUs (AMD EPYC, Intel Xeon).", "RPBE points that relax a cluster, with the search for lower states (first steps chosen on PET-OMat-S v1.0.0, corrected to them), in the DFT code (65 atoms): 28 s on one H100.", "PBEsol single point of a clean slab, with the search for lower states, in the DFT code (64 atoms): 132 s on 16 vCPUs (AMD EPYC).", "PBEsol states of a free atom in the DFT code (1 atoms): 16 s on 8 vCPUs (AMD EPYC).", "PBEsol relaxation of a bulk metal in the DFT code (1 atoms): 7 s on 8 vCPUs (AMD EPYC).", "r²SCAN+rVV10 single point of a clean slab, with the search for lower states, in the DFT code (64 atoms): 353 s on 16 vCPUs (AMD EPYC).", "r²SCAN+rVV10 states of a free atom in the DFT code (1 atoms): 323 s on 8 vCPUs (AMD EPYC).", "r²SCAN+rVV10 relaxation of a bulk metal in the DFT code (1 atoms): 10 s on 8 vCPUs (AMD EPYC).", "RPBE single point of a clean slab, with the search for lower states, in the DFT code (64 atoms): 166 s on 16 vCPUs (Intel Xeon).", "RPBE states of a free atom in the DFT code (1 atoms): 24 s on 8 vCPUs (AMD EPYC).", "RPBE relaxation of a bulk metal in the DFT code (1 atoms): 8 s on 8 vCPUs (AMD EPYC)."]}